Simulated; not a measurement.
{"material": "LaCoC2", "space_group": "Cc (9)", "method": "Plane-wave PAW DFT, on a perfect, fully ordered crystal, which may really be disordered, or stable only at another pressure or temperature. The main method, r²SCAN, relaxed it at 0 K within its space group, and searched its primitive cell for a lower electronic or magnetic state.", "no_result": "In r²SCAN it has a gap, of 0.016 eV on its k-mesh, and no Fermi surface was found, so no Hall coefficient was calculated.", "structure_in_r²SCAN": {"conventional_cell": {"lengths_A": [5.4639, 5.465, 7.4035], "angles_deg": [90.0, 102.33, 90.0]}, "primitive_vectors_A": [[2.7319, -2.7325, 0.0], [2.7319, 2.7325, 0.0], [-1.5804, 0.0, 7.2329]], "fractional_sites": [["La", 0.925, 0.0751, 0.9999], ["La", 0.0751, 0.925, 0.4999], ["Co", 0.6311, 0.4854, 0.6934], ["Co", 0.4854, 0.6311, 0.1934], ["C", 0.1546, 0.5093, 0.7718], ["C", 0.5093, 0.1546, 0.2718], ["C", 0.407, 0.5601, 0.9239], ["C", 0.5601, 0.407, 0.4239]]}, "run_times": ["r²SCAN relaxation of the crystal, with a search for lower electronic states, in the DFT code (8 atoms): 684 s on 32 vCPUs (AMD EPYC 9755).", "r²SCAN Fermi sheets at 0 K, with their orbits in a magnetic field, in the DFT code (8 atoms): 76 s on 16 vCPUs (Intel Xeon)."]}